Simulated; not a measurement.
{"formula": "Hf2Cu7", "space_group": "C2/m", "property": "plasma frequency and Fermi velocity", "method": {"name": "r²SCAN", "program": "The DFT code and BoltzTraP2 26.3.1", "known_error": "In our tests on 28 metals, its plasma frequencies missed the measured ones by 13% in the median and were mostly too high, most of all in the magnets Fe and FeSn, at 1.7 and 2.6 times the measured."}, "notes": ["BoltzTraP2 interpolated the bands from 1290 irreducible k-points. The sums over the Fermi surface are at 300 K, without spin–orbit coupling. The plasma frequency is Drude's, unscreened. All electrons are taken to have one mean free path λ, which isn't calculated. Correlations that make electrons heavier are left out."], "structure": {"cell": {"a": 4.736, "b": 8.302, "c": 6.462, "beta": 106.84}, "sites": [["Hf", "4i", 0.3929, 0, 0.7342], ["Cu", "2a", 0, 0, 0], ["Cu", "4e", 0.25, 0.25, 0], ["Cu", "8j", 0.1372, 0.1618, 0.3493]], "relaxed_in": "r²SCAN", "starting_structure": "a guess, made by putting other elements into another crystal's structure, and relaxing or resizing it with learned potentials"}, "values": {"plasma_frequency_eV": 3.69, "rms_fermi_velocity_1e5_m_per_s": 3.56, "resistivity_times_mean_free_path_1e-16_ohm_m2": 14.2, "lowest_plasma_frequency_eV": 3.18, "highest_plasma_frequency_eV": 4.17, "resistivity_times_mean_free_path_along_best_axis_1e-16_ohm_m2": 11.1, "resistivity_times_mean_free_path_along_worst_axis_1e-16_ohm_m2": 19.0}, "ground_state": {"method": "r²SCAN", "program": "dft", "energy_above_hull_meV_per_atom": 0, "magnetic_order": "none"}, "notes_on_the_results": {"notes": ["The plasma frequency is 4.17 eV at 19° from [10−1], 3.66 along b and 3.18 along [101], with a root mean square of 3.69. On their own k-mesh, these sums have 0.56 states per eV and atom at the Fermi level.", "The resistivity times λ is 11.1 × 10⁻¹⁶ Ω m² at 18° from a, 14.5 along b and 19.0 at 18° from the normal to the ab plane, with a harmonic mean of 14.2."]}, "run_times": {"this_property": ["r²SCAN single point with band energies, 6 runs (9 atoms, 384 k-points): from 13 s (bands at 196 k-points) to 24 s (bands at 489 k-points) on 16 vCPUs (AMD EPYC), summing to 2.0 min.", "BoltzTraP2, band interpolation and Boltzmann transport, 3 runs (9 atoms, 5 bands): from 3 s (196 irreducible k-points) to 7 s (1,290 irreducible k-points) on 4 vCPUs (Intel Xeon), summing to 14 s.", "Together these used 33 vCPU-minutes."]}}